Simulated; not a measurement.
{"material": "amorphous Ge₃₆Sb₁₉Te₄₅", "family": "chalcogenide glasses", "design": {"Ge": 36, "As": 0, "Sb": 19, "Si": 0, "Ga": 0, "chalcogens": {"Te": 100}}, "nominal_atomic_percent": {"Ge": 36, "Sb": 19, "Te": 45.0}, "method": "One small cell of this glass, which a learned potential quenched from the melt. r²SCAN-D3 in the DFT code relaxed the atoms without spin, in a cell whose volume the potential had set, and HSE06 was run on the result. A gap lies between a cell's highest filled and lowest empty levels at Γ. The gap without tail states leaves about four orbitals per hundred atoms out of each band. The formation energy is from the elements' crystals, with no correction. The quench is many orders of magnitude faster than any real melt's, and the glass has no hydrogen or pores, so a deposited film may be denser or lighter. This composition may crystallise or unmix when it is really melted. In tests r²SCAN-D3 lowered the potential's resting cells by 20 to 75 meV/atom, so the potential's structures are approximate.", "check_against_measurements": "None of these values has been checked against measurements.", "atoms_in_the_cell": {"Ge": 28, "Sb": 14, "Te": 35}, "shows_crystalline_order": false, "formation_energy_ev_per_atom": 0.06, "r2scan_gap_ev": 0.474, "r2scan_gap_without_tail_states_ev": 0.974, "hse06_gap_ev": 0.644, "hse06_gap_without_tail_states_ev": 1.226, "relaxation": {"converged": true, "steps": 22, "energy_change_ev": -2.767, "largest_force_left_ev_per_angstrom": 0.064}, "structure_from_the_learned_potential": {"cubic_cell_side_angstrom": 13.451, "positions_angstrom": {"Ge": [[12.911, 4.755, 0.023], [0.921, 11.829, 5.6], [10.636, 1.524, 12.285], [6.035, 11.649, 2.892], [10.309, 8.736, 0.336], [12.371, 5.815, 2.678], [10.998, 8.946, 3.903], [2.377, 12.857, 1.299], [2.644, 7.366, 0.743], [3.048, 3.936, 5.727], [10.008, 3.226, 10.621], [6.893, 5.835, 9.826], [2.403, 6.685, 3.203], [3.274, 13.269, 12.299], [11.221, 2.901, 8.524], [5.799, 12.735, 12.405], [7.64, 3.734, 10.859], [6.988, 1.469, 3.566], [10.652, 10.242, 11.874], [0.661, 4.494, 6.218], [0.643, 2.474, 13.198], [3.722, 2.478, 9.38], [6.838, 8.857, 7.941], [4.903, 3.834, 1.478], [4.247, 10.328, 4.122], [0.008, 11.744, 9.562], [0.888, 7.955, 10.177], [7.042, 2.681, 7.21]], "Sb": [[10.186, 2.755, 1.199], [2.88, 9.951, 13.304], [4.127, 8.505, 7.558], [10.686, 7.599, 8.256], [10.364, 0.727, 5.337], [9.055, 9.352, 9.848], [8.941, 6.451, 13.395], [5.556, 4.847, 6.333], [7.162, 7.844, 11.588], [8.512, 12.296, 9.409], [10.578, 9.951, 6.525], [7.662, 7.301, 2.51], [0.855, 0.81, 7.004], [8.111, 6.472, 7.495]], "Te": [[2.529, 12.782, 9.732], [2.562, 4.006, 3.085], [7.77, 10.014, 5.79], [13.335, 10.068, 11.746], [8.988, 9.942, 2.284], [3.963, 11.192, 6.593], [5.896, 11.395, 10.066], [5.065, 6.354, 0.413], [1.484, 6.023, 12.247], [12.994, 1.109, 11.26], [3.417, 8.929, 10.406], [9.951, 6.402, 4.016], [4.688, 0.504, 2.421], [12.6, 8.301, 1.569], [3.251, 2.497, 12.418], [0.247, 9.953, 7.473], [4.619, 7.683, 4.358], [3.608, 1.479, 6.398], [0.224, 0.835, 1.748], [4.357, 5.294, 9.076], [11.996, 11.998, 4.232], [7.171, 0.342, 5.964], [11.278, 0.208, 8.097], [9.093, 0.415, 2.324], [11.156, 5.488, 11.45], [6.824, 4.118, 3.58], [1.934, 10.648, 2.882], [5.686, 10.395, 0.491], [12.994, 2.396, 4.997], [9.271, 12.636, 12.165], [7.57, 3.205, 0.004], [6.4, 1.73, 9.695], [9.517, 3.649, 6.668], [0.31, 6.833, 4.953], [13.348, 4.531, 8.679]]}}, "structure_relaxed_by_dft": {"cubic_cell_side_angstrom": 13.451, "positions_angstrom": {"Ge": [[13.122, 4.751, 0.068], [1.108, 11.783, 5.862], [10.887, 1.449, 12.015], [5.727, 11.785, 3.009], [10.272, 8.889, 0.529], [11.621, 5.663, 2.939], [11.185, 9.393, 4.281], [2.356, 12.84, 0.803], [2.459, 7.204, 0.732], [3.251, 3.971, 5.577], [10.234, 3.185, 10.417], [6.854, 5.785, 9.924], [2.119, 6.948, 3.371], [3.589, 0.026, 12.228], [11.378, 2.969, 8.289], [6.023, 12.757, 12.585], [7.836, 3.642, 10.571], [7.072, 1.277, 2.943], [10.693, 10.128, 11.842], [0.757, 4.274, 6.049], [0.744, 2.45, 12.958], [4.117, 2.317, 9.101], [6.541, 8.738, 8.279], [4.931, 3.743, 1.524], [4.172, 10.204, 4.279], [13.391, 11.733, 9.739], [0.747, 8.023, 10.285], [7.539, 2.863, 6.702]], "Sb": [[9.946, 2.998, 0.613], [2.536, 10.099, 0.528], [3.797, 8.562, 7.845], [10.435, 7.69, 8.44], [10.685, 0.942, 5.109], [8.676, 9.161, 10.15], [8.634, 6.751, 0.356], [5.851, 4.867, 5.863], [6.658, 7.727, 11.89], [8.504, 11.878, 9.087], [10.549, 10.12, 6.909], [7.526, 7.955, 2.734], [0.925, 0.764, 7.257], [7.926, 6.548, 7.585]], "Te": [[2.524, 12.755, 9.82], [2.653, 4.051, 2.985], [7.559, 10.46, 6.55], [13.373, 10.057, 11.972], [9.166, 10.359, 2.503], [3.924, 11.204, 6.74], [5.881, 11.614, 10.175], [4.993, 6.385, 0.643], [1.588, 5.926, 12.003], [13.231, 1.205, 10.863], [3.247, 9.016, 10.61], [9.585, 6.912, 4.34], [3.621, 0.062, 2.983], [12.476, 7.77, 1.388], [3.344, 2.645, 12.38], [0.273, 9.873, 7.562], [4.447, 7.526, 4.617], [3.739, 1.451, 6.412], [0.114, 0.61, 1.291], [4.476, 5.105, 8.827], [12.196, 12.132, 4.185], [7.528, 0.529, 5.55], [11.261, 0.357, 7.924], [9.634, 0.685, 2.146], [11.187, 5.273, 11.627], [7.154, 4.065, 3.337], [1.711, 9.935, 3.335], [5.376, 10.458, 0.689], [0.036, 1.99, 4.811], [9.557, 12.58, 12.022], [7.328, 2.684, 12.936], [6.89, 1.724, 9.084], [10.008, 3.977, 6.347], [13.238, 6.541, 5.027], [0.157, 4.353, 8.588]]}}, "run_times": ["a learned potential's quench at 0.5 K/ps in LAMMPS, 4 melts to a run, 4 runs (400 atoms): 6,710 to 6,941 s each on 4 vCPUs (AMD EPYC).", "a learned potential's quench of 6 small cells in LAMMPS (83 atoms): 172 s on 4 vCPUs (AMD EPYC).", "r²SCAN-D3 relaxation, 6 runs (77 to 83 atoms): 175 to 499 s each on 16 vCPUs (Intel Xeon).", "r²SCAN-D3 single point, 6 runs (77 to 83 atoms): 14 to 25 s each on 16 vCPUs (Intel Xeon).", "HSE06 single point, 6 runs (77 to 83 atoms): 44 to 78 s each on 16 vCPUs (Intel Xeon)."]}